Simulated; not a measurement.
{"series": "Adsorption of the methylaluminium chlorides on hydroxylated MgO(111), with 13.1 bridging OH per nm²", "what_changes": "the number of Cl", "about": "These values are gathered from the members' own records, and the series may have further members that aren't given here. A pair of members is compared in the methods that have both. The methods disagree on it if two put it in opposite orders, each by more than any stated margin, and it's otherwise too close to tell if one is within that margin. Signs are counted likewise. A percentage is null where the mean size is within the margin. Agreement between methods doesn't show that they're right.", "quantities": [{"quantity": "adsorption energy, in eV", "methods_and_checks": ["Plane-wave PAW DFT, with one adsorbate in a periodic slab's cell. A learned potential proposed the poses, r²SCAN+rVV10 relaxed the best, and the other functionals took its lowest structure, which they relaxed again on metals and left as it was elsewhere, so another form may be lower in them. Each value is for the lowest structure found in which the adsorbate stays whole, counted from the clean slab and the free adsorbate, and is negative for binding. A member that reacted in every start, or in effect in its lowest structure, is missing. Reactions weren't searched for and no barrier was calculated, so a member with no remark on a lower product may be only metastable too. Members can also differ in their cell, as each one's coverage shows, and unlike surfaces in their slab's thickness and in how fully they're ended."], "members": [{"member": "AlMe3", "note": "1.1 per nm²; Al bonded to the surface's O at 1.90 Å; counted from the monomer, though its vapour can be largely dimers; its class is unchecked against measurements", "r²SCAN+rVV10": -1.69, "rev-vdW-DF2": -1.47, "RPBE-D3": -1.71, "HSE06-D3": -1.87, "ωB97M-V": -1.67}, {"member": "AlMe2Cl", "note": "1.1 per nm²; Al bonded to the surface's O at 1.86 Å, hydrogen-bonded; counted from the monomer, though its vapour can be largely dimers; its class is unchecked against measurements", "r²SCAN+rVV10": -2.06, "rev-vdW-DF2": -1.85, "RPBE-D3": -2.08, "HSE06-D3": -2.28, "ωB97M-V": -2.04}, {"member": "AlCl3", "note": "1.1 per nm²; Al bonded to the surface's O at 2.00 Å, hydrogen-bonded; counted from the monomer, though its vapour can be largely dimers; its class is unchecked against measurements", "r²SCAN+rVV10": -2.94, "rev-vdW-DF2": -2.68, "RPBE-D3": -2.8, "HSE06-D3": -3.28, "ωB97M-V": -2.95}], "agreement": {"margin": 0.05, "all methods": {"on_each_member's_sign": {"agree": 3, "disagree": 0}, "on_each_pair's_order": {"agree": 3, "disagree": 0}}, "rev-vdW-DF2 against r²SCAN+rVV10": {"on_each_member's_sign": {"agree": 3, "disagree": 0}, "on_each_pair's_order": {"agree": 3, "disagree": 0}, "mean_difference": 0.23, "mean_absolute_difference_as_percent_of_the_mean_size": 10.3, "mean_absolute_difference_in_changes_between_members_as_percent_of_their_mean_size": 4.0}, "RPBE-D3 against r²SCAN+rVV10": {"on_each_member's_sign": {"agree": 3, "disagree": 0}, "on_each_pair's_order": {"agree": 3, "disagree": 0}, "mean_difference": 0.0333, "mean_absolute_difference_as_percent_of_the_mean_size": 2.7, "mean_absolute_difference_in_changes_between_members_as_percent_of_their_mean_size": 12.8}, "HSE06-D3 against r²SCAN+rVV10": {"on_each_member's_sign": {"agree": 3, "disagree": 0}, "on_each_pair's_order": {"agree": 3, "disagree": 0}, "mean_difference": -0.247, "mean_absolute_difference_as_percent_of_the_mean_size": 11.1, "mean_absolute_difference_in_changes_between_members_as_percent_of_their_mean_size": 12.8}, "ωB97M-V against r²SCAN+rVV10": {"on_each_member's_sign": {"agree": 3, "disagree": 0}, "on_each_pair's_order": {"agree": 3, "disagree": 0}, "mean_difference": 0.01, "mean_absolute_difference_as_percent_of_the_mean_size": 0.7, "mean_absolute_difference_in_changes_between_members_as_percent_of_their_mean_size": 2.4}}}]}